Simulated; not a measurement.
{"property": "nucleation of a metal on a surface: a small cluster, flat against heaped", "metal": "Nb", "atoms": 4, "substrate": "bare Si(100), with buckled dimers (p(2×2))", "series": ["Nb clusters on bare Si(100), with buckled dimers (p(2×2)), by the number of atoms", "Clusters of 4 atoms on bare Si(100), with buckled dimers (p(2×2)), by the metal", "Clusters of 4 Nb atoms, by the substrate"], "slab": "The slab was cut from the bulk crystal, with 7 atomic layers and an H-capped back. The lowest 2 layers and their H are held. Its cell has 72 atoms. The p(2×2) buckling stands in for the real face's closely related c(4×2).", "method": "Plane-wave PAW DFT, with a dipole correction, a 2×2 k-mesh shifted off Γ and 0.03 eV of Gaussian smearing, from which the energies are extrapolated to none. r²SCAN+rVV10 (cutoff 510 eV) chose the structures. PBEsol (510 eV) and rev-vdW-DF2 (510 eV) relaxed those again wherever they give a value, with no wider search. All are on r²SCAN+rVV10's lattice. HSE06+D3(BJ) (510 eV) gives single points on r²SCAN+rVV10's structures. In the DFT code each final energy had a search for lower electronic states with collinear spins, which doesn't try every magnetic order. There is no spin–orbit, zero-point or thermal term, and no vibrations were calculated. The free atom is in each method's lowest state, which needn't be the real atom's.", "search": "The learned potentials PET-MAD-S v1.6.0 and PET-OMat-S v1.0.0 (with D3) and a third one relaxed 450 random, grown and altered starts, and any that split or came within 4.3 Å of its periodic image was dropped. r²SCAN+rVV10 at 450 eV on a 1×1 k-mesh shifted off Γ began to relax 17 of their low structures, and went on with 4, of which 2 had the full settings. A potential also chose some of the relaxations' steps, but every structure here ends on DFT's own forces (at most 0.06 eV/Å, or 0.08 in the other relaxed methods). In rev-vdW-DF2 the lone adatom is a lower one, at another site or spin than the one that is printed, from a separate search for its diffusion in the same cell. The clusters had no such search, so that is left out of the agreement on the binding's sign.", "definitions": "A cluster is heaped if an atom sits on top of others, or stands over 1.2 Å above one and clearly further from the slab, so an upright one counts. Any other is called flat, and can be tilted, puckered or even three-dimensional. Either may be a saddle. One under which a bond of the slab has parted counts apart, as reacted. Reactions, alloying and defects weren't searched for. But for their difference, the energies are of the lower of flat and heaped, and a positive binding is a gain.", "known_errors": "This method missed our own marks against measurements. In r²SCAN+rVV10, dimers' binding on metals had a median error of 47% (0.09 eV; always guessing the measured median gives 34%), too strong in 6 of 14, with the right sign in 10 of 11 changes over 0.1 eV. Lone atoms' binding, nearly all on metals, had a median error of 26% (0.53 eV; always guessing the measured median gives 15%), too strong in 21 of 26, with the right sign in 48 of 62 changes over 0.1 eV. Whether the flat cluster of six is the lower gave the observed wetting in 50 of 59 pairs, and wrongly said 'wets' in 9 and 'does not wet' in 0, while guessing that metals alone are wetted gets 50. No nitride, silica or passivated face was among these. A search of twice the effort from another seed, on 25 random pairs of this sort, ended over 0.1 eV lower for 8 of 129 structures and as much higher for 1 (by at most 1.2 eV, or 11% of that one's binding against free atoms). It found 6 forms that the first hadn't, and missed 3. With a denser mesh (and a metal one layer thicker) or a wider sheet, the binding per atom of 12 clusters of four against free atoms moved by at most 0.09 eV (2%). Heaped less flat moved by at most 0.11 eV (10% of its mean size), but for one case whose new search missed the lowest heap, by 2.0 eV.", "doubts": ["Some of these results are doubtful; see the notes after them."], "note": "Its flat form's atoms differ in height by 1.8 Å, so that form isn't a level layer.", "energies_eV": {"heaped less flat, for the whole cluster (positive if flat is lower)": {"r²SCAN+rVV10": 1.73, "HSE06+D3(BJ)": 1.95}, "binding per atom, against lone adatoms": {"r²SCAN+rVV10": 0.44, "PBEsol": 0.35, "rev-vdW-DF2": 0.48, "HSE06+D3(BJ)": 0.74}, "binding of the last atom, against a lone adatom": {"r²SCAN+rVV10": 1.18, "rev-vdW-DF2": 1.14}, "energy per atom over the bulk metal": {"r²SCAN+rVV10": 0.58, "PBEsol": 0.61, "rev-vdW-DF2": 0.69}, "binding per atom, against free atoms": {"r²SCAN+rVV10": 6.18, "PBEsol": 7.1, "rev-vdW-DF2": 6.65, "HSE06+D3(BJ)": 6.26}, "binding against two clusters, of 2 and 2 atoms": {"r²SCAN+rVV10": 1.63, "PBEsol": 2.31, "rev-vdW-DF2": 2.28, "HSE06+D3(BJ)": 2.09}}, "agreement_on_the_sign": {"heaped less flat, for the whole cluster (positive if flat is lower)": "all 2 methods agree", "binding per atom, against lone adatoms": "all 3 methods agree"}, "changes_of_form": ["In PBEsol the heaped cluster fell apart.", "In rev-vdW-DF2 the heaped cluster fell apart."], "structures_in_r²SCAN+rVV10": {"surface_cell_ang": [[10.87, 0.0], [0.0, 10.87]], "flat": {"shape": "three-dimensional", "raised_atoms": 0, "distances_between_neighbours_ang": [2.66, 2.66, 2.7, 2.71, 2.77, 2.93], "each_atom's_nearest_in_the_slab_ang": ["Si 2.55, Si 2.56, Si 2.63", "Si 2.62, Si 2.68, Si 2.68, Si 2.82, Si 2.82", "Si 2.55, Si 2.56, Si 2.63", "Si 2.59, Si 2.67, Si 2.67, Si 2.77, Si 2.77"], "heights_over_the_clean_slab's_highest_atom_but_H_ang": [0.92, -0.82, 0.92, -0.89], "largest_move_of_a_slab_atom_but_H_ang": 0.92, "bader_charge_e": 2.6, "atoms'_Hirshfeld_moments_muB": [0.5, 0.2, 0.5, 0.2], "moment_of_the_cell_muB": 0.0, "highest_filled_and_lowest_empty_level_on_the_mesh_from_the_vacuum_eV": [-4.49, -4.22], "binding_within_the_cluster_lifted_off_and_frozen_eV": 10.71, "binding_of_that_frozen_cluster_to_the_slab_eV": 14.03, "distance_to_its_periodic_image_ang": 9.0, "atoms_from_its_middle_ang": ["Nb -0.98 0.98 0.89", "Nb 1.04 1.04 -0.85", "Nb 0.98 -0.98 0.88", "Nb -1.03 -1.04 -0.92"], "nearest_slab_atoms_ang": ["Si -3.24 0.48 -0.18", "Si 0.48 -3.24 -0.18", "Si -0.54 3.27 -0.16", "Si 3.27 -0.54 -0.16", "Si 0.02 0.02 -3.04", "Si 1.50 -1.49 -1.64", "Si -1.49 1.50 -1.64", "Si -2.74 -2.74 -2.71", "Si 2.74 2.74 -2.77", "Si 1.25 4.11 -1.51", "Si 4.12 1.25 -1.51", "Si -1.32 -4.22 -1.45", "Si -4.21 -1.32 -1.45", "Si -1.41 -1.42 -4.22"]}, "heaped": {"shape": "three-dimensional", "raised_atoms": 1, "distances_between_neighbours_ang": [2.45, 2.61, 3.09, 3.1], "each_atom's_nearest_in_the_slab_ang": ["Si 2.55, Si 2.59, Si 2.63, Si 2.64, Si 2.79, Si 2.80", "Si 2.58", "Si 2.57, Si 2.65, Si 2.69, Si 2.75, Si 2.75", "Si 2.52, Si 2.54, Si 2.55, Si 2.57, Si 2.57"], "heights_over_the_clean_slab's_highest_atom_but_H_ang": [-1.27, 1.08, -0.28, 0.59], "largest_move_of_a_slab_atom_but_H_ang": 0.91, "bader_charge_e": 2.7, "atoms'_Hirshfeld_moments_muB": [-0.2, 0.3, -0.3, 0.5], "moment_of_the_cell_muB": 0.0, "highest_filled_and_lowest_empty_level_on_the_mesh_from_the_vacuum_eV": [-4.6, -4.24], "binding_within_the_cluster_lifted_off_and_frozen_eV": 7.8, "binding_of_that_frozen_cluster_to_the_slab_eV": 15.21, "distance_to_its_periodic_image_ang": 7.4, "atoms_from_its_middle_ang": ["Nb 0.25 1.77 -1.30", "Nb 0.01 0.65 1.05", "Nb -1.73 -0.40 -0.31", "Nb 1.47 -2.02 0.56"], "nearest_slab_atoms_ang": ["Si 2.15 0.23 -0.33", "Si 3.91 -1.77 -0.07", "Si -1.19 0.39 -2.89", "Si -0.76 -2.78 -0.41", "Si 0.51 -1.00 -1.59", "Si 1.17 -4.49 -0.13", "Si -1.41 3.45 -0.22", "Si 1.85 3.22 -2.83", "Si -4.09 0.88 -0.09", "Si -2.52 1.86 -1.66", "Si 0.31 4.60 -1.49", "Si 0.43 1.79 -4.18", "Si 2.91 -3.48 -1.51", "Si 3.37 1.86 -1.50"]}}, "states_in_HSE06+D3(BJ)": {"flat": {"moment_of_the_cell_muB": 0.0, "highest_filled_and_lowest_empty_level_on_the_mesh_from_the_vacuum_eV": [-4.55, -3.95]}, "heaped": {"moment_of_the_cell_muB": 0.0, "highest_filled_and_lowest_empty_level_on_the_mesh_from_the_vacuum_eV": [-4.71, -4.08]}, "clean slab": {"band_edges_from_the_vacuum_on_a_2x2_mesh_through_Gamma_eV": [-5.52, -4.79]}, "D3's_part_of_heaped_less_flat_which_can_jump_with_coordination_eV": 0.21}, "lone_adatom": {"binding_against_the_free_atom_eV": {"r²SCAN+rVV10": 5.75, "PBEsol": 6.75, "rev-vdW-DF2": 6.17, "HSE06+D3(BJ)": 5.53}, "in_r²SCAN+rVV10": {"each_atom's_nearest_in_the_slab_ang": ["Si 2.45, Si 2.45, Si 2.46, Si 2.46, Si 2.64, Si 2.64"], "heights_over_the_clean_slab's_highest_atom_but_H_ang": [0.41], "largest_move_of_a_slab_atom_but_H_ang": 0.69, "bader_charge_e": 0.9, "atoms'_Hirshfeld_moments_muB": [0.8], "moment_of_the_cell_muB": 1.0, "highest_filled_and_lowest_empty_level_on_the_mesh_from_the_vacuum_eV": [-5.06, -4.66]}}, "free_atom's_unpaired_electrons": {"r²SCAN+rVV10": 5.0, "PBEsol": 5.0, "rev-vdW-DF2": 5.0, "HSE06+D3(BJ)": 5.0}, "bulk_metal_cohesive_energy_eV": {"r²SCAN+rVV10": 6.76, "PBEsol": 7.7, "rev-vdW-DF2": 7.34}, "clean_slab_in_r²SCAN+rVV10": {"band_edges_from_the_vacuum_on_a_2x2_mesh_through_Gamma_eV": [-5.36, -4.98]}, "other_runs": "Those of the lone adatom, the clean slab and the other references are in this pair's record of two atoms, and each smaller cluster's in its own.", "notes_on_the_results": {"doubts": ["Under the flat cluster of 3, a slab atom over 4.5 Å away moved by 0.8 Å, so its energy may include a change of the surface itself.", "An atom of the flat cluster of 3 lies 1.2 Å below the slab's highest atom but H, and so in the surface or a hollow of it.", "Under the heaped cluster of 3, a slab atom over 4.5 Å away moved by 0.4 Å, so its energy may include a change of the surface itself.", "An atom of the heaped cluster of 3 lies 1.2 Å below the slab's highest atom but H, and so in the surface or a hollow of it.", "An atom of the flat cluster lies 0.9 Å below the slab's highest atom but H, and so in the surface or a hollow of it.", "Under the heaped cluster, a slab atom over 4.5 Å away moved by 0.9 Å, so its energy may include a change of the surface itself.", "An atom of the heaped cluster lies 1.3 Å below the slab's highest atom but H, and so in the surface or a hollow of it.", "The lone adatom is only metastable. A separate search found one that stretches or opens a bond of the surface, and is more strongly bound by 0.61 eV in r²SCAN+rVV10 (10% of its binding).", "With 2 and 3 Nb a reacted structure lies lower in r²SCAN+rVV10, so the intact ones that the energies use are only metastable.", "The program questioned the state or energy of the lone adatom in HSE06+D3(BJ) (dispersion_reference_change), the heaped cluster in HSE06+D3(BJ) (dispersion_reference_change), the free atom in PBEsol (fractionally_occupied_shell), the free atom in rev-vdW-DF2 (fractionally_occupied_shell) and the clean slab in HSE06+D3(BJ) (dispersion_reference_change)."]}, "run_times": ["relaxations with a learned potential, and not DFT, 5 runs (76 atoms): 1 to 14 s each on one shared H100.", "search for a cluster's structures on the learned potential PET-MAD-S v1.6.0 (76 atoms): 349 s on 8 vCPUs (Intel Xeon).", "search for a cluster's structures on the learned potential PET-OMat-S v1.0.0 (76 atoms): 226 s on 8 vCPUs (Intel Xeon).", "r²SCAN+rVV10 points of a first look at a cluster, in the DFT code, 7 runs (76 atoms): 12 to 21 s each on one H100.", "r²SCAN+rVV10 points of a first look at a cluster (first steps chosen on PET-MAD-S v1.6.0, corrected to them), in the DFT code, 4 runs (76 atoms): 20 to 33 s each on one H100.", "r²SCAN+rVV10 points of a first look at a cluster (first steps chosen on PET-OMat-S v1.0.0, corrected to them), in the DFT code, 6 runs (76 atoms): 19 to 30 s each on one H100.", "r²SCAN+rVV10 points that relax a cluster (first steps chosen on PET-MAD-S v1.6.0, corrected to them), in the DFT code (76 atoms): 59 s on one H100.", "r²SCAN+rVV10 points that relax a cluster (first steps chosen on PET-OMat-S v1.0.0, corrected to them), in the DFT code (76 atoms): 24 s on one H100.", "r²SCAN+rVV10 points that relax a cluster, in the DFT code, 2 runs (76 atoms): 17 to 23 s each on one H100.", "r²SCAN+rVV10 points that relax a cluster, with the search for lower states (first steps chosen on PET-MAD-S v1.6.0, corrected to them), in the DFT code (76 atoms): 42 s on one H100.", "r²SCAN+rVV10 points that relax a cluster, with the search for lower states, in the DFT code (76 atoms): 40 s on one H100.", "PBEsol points that relax a cluster, with the search for lower states (first steps chosen on PET-MAD-S v1.6.0, corrected to them), in the DFT code (76 atoms): 43 s on one H100.", "rev-vdW-DF2 points that relax a cluster, with the search for lower states (first steps chosen on PET-MAD-S v1.6.0, corrected to them), in the DFT code (76 atoms): 39 s on one H100.", "HSE06+D3(BJ) single point of a cluster on its slab, with the search for lower states, in the DFT code, 2 runs (76 atoms): 46 to 63 s each on one H100.", "r²SCAN+rVV10 single points of a cluster lifted off its slab, with the search for lower states, in the DFT code, 2 runs (4 atoms): 18 to 22 s each on one H100.", "PBEsol points that relax a cluster, with the search for lower states, in the DFT code (76 atoms): 41 s on one H100.", "rev-vdW-DF2 points that relax a cluster, with the search for lower states, in the DFT code (76 atoms): 50 s on one H100."]}